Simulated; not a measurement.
{"series": "Thermal ALD on Rh(100) from Rh(MeCp)(chd)", "what_changes": "the co-reactant", "about": "These values are gathered from the members' own records, and the series may have further members that aren't given here. A pair of members is compared in the methods that have both. The methods disagree on it if two put it in opposite orders, each by more than any stated margin, and it's otherwise too close to tell if one is within that margin. Signs are counted likewise. A percentage is null where the mean size is within the margin. Agreement between methods doesn't show that they're right.", "quantities": [{"quantity": "the lowest temperature at which the film grows, limited or not, in K", "methods_and_checks": ["Our own mean-field simulations of thermal ALD on one face of the film, every 25 °C from 50 to 650 °C, with rate constants from plane-wave DFT: rev-vdW-DF2's structures and vibrations, and each functional's single points. Doses are 10 Pa of the precursor for 2 s and 100 Pa of each co-reactant for 10 s. optB88-vdW is close kin to rev-vdW-DF2, and RPBE has no dispersion, which can give a molecule a false barrier to landing. The model has only the film's own surface and buries free carbon only where a quantity says so, so it can miss the decomposition that ends a real window. It assumes that by-products never return, so that an uphill cycle can run, that a dose of Si or B limits itself, and that just one layer of a compound film can react in a cycle, and mixes freely. It also assumes that H and a co-reactant's own species don't crowd the precursor's, though in DFT's layers they do. Many windows rest on that, so a note gives rev-vdW-DF2's value with shared crowding where it differs. Each cycle has its own list of steps, whose choice can change a carbon-bearing precursor's growth hundreds of times, and decide whether there is any. A full layer can jam, since a step's products need their whole size in it, which can give a false lack of growth. Growth can be very sensitive to those sizes: making one residue 7% smaller cut one cycle's a hundredfold, and giving fragments that differ only in H their own sizes, in place of one, moved some onsets by over 200 K, in several functionals alike. Growth counts as the film's where it's near its composition, the precursor doesn't go on depositing with its residues, and no one foreign solid stays favoured, with over one atom a nm² of its foreign elements on the face, through all the doses (in unlimited growth, the precursor's) of the last cycle, or of most of the last ones where they swing. One usually is after some dose, so a real film may be impure. Growth doesn't count as self-limited where a longer dose of the precursor, or of a co-reactant with Al or Zn, was found to raise the deposit steeply, to several layers. All four functionals put every checked deposition from a halide, a carbonyl or RuO4 too far uphill, by about half of its enthalpy's mean size, so a lack of growth, or etching, may be false even where they agree. This model missed our pass mark against published processes (70% of each outcome right, and temperatures within 50 K, better than guessing their median and 75% in order). So did an earlier version, whose cases guided its changes. It ran at its own doses, on flat faces, and is fitted to no case, but wasn't built blind to any. Growth counted, self-limited or not, at any temperature that the paper tried, unless one foreign solid stayed favoured. The figures are rev-vdW-DF2's. Its new cases are too few for a pass. Of 6 processes that grew the metal, it grew it in 3, but all of those are just old cases with one more dose. In 6 that grew an oxide or a nitride, it grew no metal, but nothing else either. For 7 precursors, its temperatures of decomposition were a mean 219 K from the published ones (42% of the absolute temperature; +162 K with its sign), or 120 K (23%; +40 K) if their carbon can become graphite, against 85 K for guessing their median. Many of the published ones are only upper bounds, and one is disputed. On the old cases, which are no test of the changes, it grew the metal in 19 of the 24 that did (RPBE in 4, and rev-vdW-DF2 in 2 if every adsorbate crowds every other), and wrongly in 3 of the 11 that didn't. It was off by 78 K (16%; +58 K) in 18 lowest reported temperatures of growth, against 47 K for guessing, and by 267 K (50%; +255 K) in 8 of decomposition, or 126 K (24%; +37 K) with graphite, against 86 K. Temperatures outside 50 to 650 °C count as those ends, and without graphite 9 of the 15 precursors didn't decompose below 650 °C. Most of the processes that grew the metal burn the ligands of Ru, Rh or Ir, and none confirms the model's growth from a chloride, or of a silicide or an aluminide. The model also missed our pass mark on published processes for Co, Cu, Ni, Pt, W and four nitrides, with no silicide or aluminide among them. They were listed beforehand, but the model was then changed after runs on closely related cycles, and a few weren't calculated. In rev-vdW-DF2 it grew the metal in 13 of 15 that did (7 if every adsorbate crowds every other, and 4 in RPBE), though two of those were only a Cu precursor's own decomposition. The count stayed at 13 until more of nitrogen's steps were added, which made it 14, but that came after these results had been seen, so the gain is no test. It grew the metal in just 2 of 12 more that had been set aside as poorer tests. It grew a conducting nitride in 2 of 10 that did, and only from 450 °C. Of 28 that gave an oxide, another nitride or nothing, it wrongly grew the conductor in 11 (4 with that crowding), and nothing in 14. With O₂ or O₃ as the only co-reactant, all 12 processes of Co, Cu, Ni and W really gave oxides, but it gave the metal in 7. It was off by a mean 122 K (23% of the absolute temperature; +89 K with its sign) in 11 lowest reported temperatures of growth, most of all on the nitrides, against 79 K for guessing their median. In 11 temperatures of decomposition, many only bounds and none on Cu or Ni, it was off by 264 K (51%; +264 K), or 135 K (26%; +84 K) with graphite, against 66 K. Those figures count as 650 °C the 2 that didn't grow below that, and the 7 that didn't decompose (1 with graphite)."], "members": [{"member": "CH3OH", "note": "None up to 923 K in rev-vdW-DF2, r²SCAN+rVV10, optB88-vdW and RPBE. The cycles already deposit from 923 K in optB88-vdW (solid C), and only the favouring of that solid keeps this from counting. How much of it would form wasn't calculated. The precursor's carbon has no sink in the model's main runs, so any that stays shuts the face, and limits the growth by assumption. A lack of deposition by the precursor alone, or a window's upper end, is therefore no sign that it's stable. In the other limit, if its carbon can also become graphite with no barrier, which may be too easy, the precursor alone first goes on depositing at 275 °C in rev-vdW-DF2. Only bare C atoms and chains become graphite, so any other fragments can jam the face, and delay that by over 100 K."}, {"member": "H2", "note": "None up to 923 K in RPBE. With shared crowding, 823 K. At 325 °C rev-vdW-DF2 favours solid C after Rh(MeCp)(chd), by 0.66 eV an atom. The model keeps such atoms on top, for another dose to remove, so a real film may be less pure, or that solid. The precursor's carbon has no sink in the model's main runs, so any that stays shuts the face, and limits the growth by assumption. A lack of deposition by the precursor alone, or a window's upper end, is therefore no sign that it's stable. In the other limit, if its carbon can also become graphite with no barrier, which may be too easy, the precursor alone first goes on depositing at 275 °C in rev-vdW-DF2. Only bare C atoms and chains become graphite, so any other fragments can jam the face, and delay that by over 100 K. ", "rev-vdW-DF2": 498.0, "r²SCAN+rVV10": 348.0, "optB88-vdW": 373.0}, {"member": "H2O", "note": "None up to 923 K in RPBE. With shared crowding, 823 K. At 325 °C rev-vdW-DF2 favours solid C after Rh(MeCp)(chd), by 0.63 eV an atom. The model keeps such atoms on top, for another dose to remove, so a real film may be less pure, or that solid. The precursor's carbon has no sink in the model's main runs, so any that stays shuts the face, and limits the growth by assumption. A lack of deposition by the precursor alone, or a window's upper end, is therefore no sign that it's stable. In the other limit, if its carbon can also become graphite with no barrier, which may be too easy, the precursor alone first goes on depositing at 275 °C in rev-vdW-DF2. Only bare C atoms and chains become graphite, so any other fragments can jam the face, and delay that by over 100 K. Near or below the simulated amounts of O*, DFT's layers rebuild the face or react, so their saturation is unsure, and a real face may go on reacting.", "rev-vdW-DF2": 498.0, "r²SCAN+rVV10": 548.0, "optB88-vdW": 498.0}, {"member": "HCOOH", "note": "None up to 923 K in RPBE. With shared crowding, 873 K. The cycles already deposit from 623 K in rev-vdW-DF2 (solid C), 623 K in r²SCAN+rVV10 (solid C) and 623 K in optB88-vdW (solid C), and only the favouring of that solid keeps this from counting. How much of it would form wasn't calculated. At 400 °C rev-vdW-DF2 favours solid C after Rh(MeCp)(chd), by 0.66 eV an atom. The model keeps such atoms on top, for another dose to remove, so a real film may be less pure, or that solid. The precursor's carbon has no sink in the model's main runs, so any that stays shuts the face, and limits the growth by assumption. A lack of deposition by the precursor alone, or a window's upper end, is therefore no sign that it's stable. In the other limit, if its carbon can also become graphite with no barrier, which may be too easy, the precursor alone first goes on depositing at 275 °C in rev-vdW-DF2. Only bare C atoms and chains become graphite, so any other fragments can jam the face, and delay that by over 100 K. At 350 to 375 °C in optB88-vdW the cycles don't settle, but swing, and their mean is given. Such swings need the model's uniform layer, and may not be real.", "rev-vdW-DF2": 673.0, "r²SCAN+rVV10": 723.0, "optB88-vdW": 648.0}, {"member": "N2H4", "note": "None up to 923 K in RPBE. With shared crowding, 748 K. The cycles already deposit from 698 K in r²SCAN+rVV10 (solid C) and 673 K in optB88-vdW (solid C), and only the favouring of that solid keeps this from counting. How much of it would form wasn't calculated. At 400 °C, in most or all of the last cycles, rev-vdW-DF2 favours solid C after Rh(MeCp)(chd), by 0.65 eV an atom. The model keeps such atoms on top, for another dose to remove, so a real film may be less pure, or that solid. The precursor's carbon has no sink in the model's main runs, so any that stays shuts the face, and limits the growth by assumption. A lack of deposition by the precursor alone, or a window's upper end, is therefore no sign that it's stable. In the other limit, if its carbon can also become graphite with no barrier, which may be too easy, the precursor alone first goes on depositing at 275 °C in rev-vdW-DF2. Only bare C atoms and chains become graphite, so any other fragments can jam the face, and delay that by over 100 K. At 375 to 400 °C in rev-vdW-DF2; 400 to 425 °C in optB88-vdW the cycles don't settle, but swing, and their mean is given. Such swings need the model's uniform layer, and may not be real.", "rev-vdW-DF2": 648.0, "r²SCAN+rVV10": 723.0, "optB88-vdW": 698.0}, {"member": "NH3", "note": "None up to 923 K in RPBE. With shared crowding, 898 K. The cycles already deposit from 723 K in r²SCAN+rVV10 (solid C) and 723 K in optB88-vdW (solid C), and only the favouring of that solid keeps this from counting. How much of it would form wasn't calculated. At 450 °C rev-vdW-DF2 favours solid C after Rh(MeCp)(chd), by 0.66 eV an atom. The model keeps such atoms on top, for another dose to remove, so a real film may be less pure, or that solid. The precursor's carbon has no sink in the model's main runs, so any that stays shuts the face, and limits the growth by assumption. A lack of deposition by the precursor alone, or a window's upper end, is therefore no sign that it's stable. In the other limit, if its carbon can also become graphite with no barrier, which may be too easy, the precursor alone first goes on depositing at 275 °C in rev-vdW-DF2. Only bare C atoms and chains become graphite, so any other fragments can jam the face, and delay that by over 100 K. Near or below the simulated amounts of N*, DFT's layers rebuild the face or react, so their saturation is unsure, and a real face may go on reacting.", "rev-vdW-DF2": 723.0, "r²SCAN+rVV10": 773.0, "optB88-vdW": 798.0}, {"member": "O2", "note": "None up to 923 K in RPBE. With shared crowding, 623 K. At 300 °C rev-vdW-DF2 favours solid C after Rh(MeCp)(chd), by 0.67 eV an atom; and RhO2 after O2, by 0.44 eV an atom. The model keeps such atoms on top, for another dose to remove, so a real film may be less pure, or that solid. The precursor's carbon has no sink in the model's main runs, so any that stays shuts the face, and limits the growth by assumption. A lack of deposition by the precursor alone, or a window's upper end, is therefore no sign that it's stable. In the other limit, if its carbon can also become graphite with no barrier, which may be too easy, the precursor alone first goes on depositing at 275 °C in rev-vdW-DF2. Only bare C atoms and chains become graphite, so any other fragments can jam the face, and delay that by over 100 K. RhO2 leaves as fast as its vapour pressure in the model allows at 350 to 425 °C in RPBE. That rate is an upper bound, and the pressure can be several powers of ten off, so any etching, onset or end of growth there is unsure. At 225 °C in r²SCAN+rVV10 the cycles don't settle, but swing, and their mean is given. Such swings need the model's uniform layer, and may not be real. Up to 400 °C the film is etched as RhO2 in only some functionals (375 to 400 °C in RPBE), so that may be their error. At 375 °C that gas's vapour pressure is about 1e-17 Pa in rev-vdW-DF2, 1e-23 Pa in r²SCAN+rVV10, 1e-18 Pa in optB88-vdW and 1e-5 Pa in RPBE. Near or below the simulated amounts of O*, DFT's layers rebuild the face or react, so their saturation is unsure, and a real face may go on reacting.", "rev-vdW-DF2": 473.0, "r²SCAN+rVV10": 498.0, "optB88-vdW": 473.0}, {"member": "O2 and then H2", "note": "None up to 923 K in RPBE. With shared crowding, 323 K. At 275 °C rev-vdW-DF2 favours solid C after Rh(MeCp)(chd), by 0.66 eV an atom; and RhO2 after O2, by 0.46 eV an atom. The model keeps such atoms on top, for another dose to remove, so a real film may be less pure, or that solid. The precursor's carbon has no sink in the model's main runs, so any that stays shuts the face, and limits the growth by assumption. A lack of deposition by the precursor alone, or a window's upper end, is therefore no sign that it's stable. In the other limit, if its carbon can also become graphite with no barrier, which may be too easy, the precursor alone first goes on depositing at 275 °C in rev-vdW-DF2. Only bare C atoms and chains become graphite, so any other fragments can jam the face, and delay that by over 100 K. RhO2 leaves as fast as its vapour pressure in the model allows at 350 to 425 °C in RPBE. That rate is an upper bound, and the pressure can be several powers of ten off, so any etching, onset or end of growth there is unsure. At 200 °C in optB88-vdW the cycles don't settle, but swing, and their mean is given. Such swings need the model's uniform layer, and may not be real. Up to 400 °C the film is etched as RhO2 in only some functionals (375 to 400 °C in RPBE), so that may be their error. At 375 °C that gas's vapour pressure is about 1e-17 Pa in rev-vdW-DF2, 1e-23 Pa in r²SCAN+rVV10, 1e-18 Pa in optB88-vdW and 1e-5 Pa in RPBE. Near or below the simulated amounts of O*, DFT's layers rebuild the face or react, so their saturation is unsure, and a real face may go on reacting.", "rev-vdW-DF2": 423.0, "r²SCAN+rVV10": 348.0, "optB88-vdW": 373.0}, {"member": "O3", "note": "None up to 923 K in RPBE. With shared crowding, 623 K. At 300 °C rev-vdW-DF2 favours solid C after Rh(MeCp)(chd), by 0.67 eV an atom; and RhO2 after O3, by 0.44 eV an atom. The model keeps such atoms on top, for another dose to remove, so a real film may be less pure, or that solid. The precursor's carbon has no sink in the model's main runs, so any that stays shuts the face, and limits the growth by assumption. A lack of deposition by the precursor alone, or a window's upper end, is therefore no sign that it's stable. In the other limit, if its carbon can also become graphite with no barrier, which may be too easy, the precursor alone first goes on depositing at 275 °C in rev-vdW-DF2. Only bare C atoms and chains become graphite, so any other fragments can jam the face, and delay that by over 100 K. RhO2 leaves as fast as its vapour pressure in the model allows at 350 to 450 °C in RPBE. That rate is an upper bound, and the pressure can be several powers of ten off, so any etching, onset or end of growth there is unsure. At 225 °C in r²SCAN+rVV10 the cycles don't settle, but swing, and their mean is given. Such swings need the model's uniform layer, and may not be real. Up to 400 °C the film is etched as RhO2 in only some functionals (375 to 400 °C in RPBE), so that may be their error. At 375 °C that gas's vapour pressure is about 1e-17 Pa in rev-vdW-DF2, 1e-23 Pa in r²SCAN+rVV10, 1e-18 Pa in optB88-vdW and 1e-5 Pa in RPBE. Near or below the simulated amounts of O*, DFT's layers rebuild the face or react, so their saturation is unsure, and a real face may go on reacting.", "rev-vdW-DF2": 473.0, "r²SCAN+rVV10": 498.0, "optB88-vdW": 473.0}, {"member": "O3 and then H2", "note": "None up to 923 K in RPBE. With shared crowding, 323 K. At 275 °C rev-vdW-DF2 favours solid C after Rh(MeCp)(chd), by 0.66 eV an atom; and RhO2 after O3, by 0.46 eV an atom. The model keeps such atoms on top, for another dose to remove, so a real film may be less pure, or that solid. The precursor's carbon has no sink in the model's main runs, so any that stays shuts the face, and limits the growth by assumption. A lack of deposition by the precursor alone, or a window's upper end, is therefore no sign that it's stable. In the other limit, if its carbon can also become graphite with no barrier, which may be too easy, the precursor alone first goes on depositing at 275 °C in rev-vdW-DF2. Only bare C atoms and chains become graphite, so any other fragments can jam the face, and delay that by over 100 K. RhO2 leaves as fast as its vapour pressure in the model allows at 350 to 450 °C in RPBE. That rate is an upper bound, and the pressure can be several powers of ten off, so any etching, onset or end of growth there is unsure. At 200 °C in optB88-vdW the cycles don't settle, but swing, and their mean is given. Such swings need the model's uniform layer, and may not be real. Up to 400 °C the film is etched as RhO2 in only some functionals (375 to 400 °C in RPBE), so that may be their error. At 375 °C that gas's vapour pressure is about 1e-17 Pa in rev-vdW-DF2, 1e-23 Pa in r²SCAN+rVV10, 1e-18 Pa in optB88-vdW and 1e-5 Pa in RPBE. Near or below the simulated amounts of O*, DFT's layers rebuild the face or react, so their saturation is unsure, and a real face may go on reacting.", "rev-vdW-DF2": 423.0, "r²SCAN+rVV10": 348.0, "optB88-vdW": 373.0}], "agreement": {"margin": 25.0, "all methods": {"on_each_member's_sign": {"agree": 9, "disagree": 0}, "on_each_pair's_order": {"agree": 26, "disagree": 0, "too_close_to_tell": 10}}, "r²SCAN+rVV10 against rev-vdW-DF2": {"on_each_member's_sign": {"agree": 9, "disagree": 0}, "on_each_pair's_order": {"agree": 26, "disagree": 0, "too_close_to_tell": 10}, "mean_difference": -2.78, "mean_absolute_difference_as_percent_of_the_mean_size": 11.9, "mean_absolute_difference_in_changes_between_members_as_percent_of_their_mean_size": 66.7}, "optB88-vdW against rev-vdW-DF2": {"on_each_member's_sign": {"agree": 9, "disagree": 0}, "on_each_pair's_order": {"agree": 26, "disagree": 0, "too_close_to_tell": 10}, "mean_difference": -13.9, "mean_absolute_difference_as_percent_of_the_mean_size": 7.8, "mean_absolute_difference_in_changes_between_members_as_percent_of_their_mean_size": 52.7}}}, {"quantity": "the width of the film's window of self-limited growth up to 400 °C, in K (25 for each temperature in it)", "methods_and_checks": ["Our own mean-field simulations of thermal ALD on one face of the film, every 25 °C from 50 to 650 °C, with rate constants from plane-wave DFT: rev-vdW-DF2's structures and vibrations, and each functional's single points. Doses are 10 Pa of the precursor for 2 s and 100 Pa of each co-reactant for 10 s. optB88-vdW is close kin to rev-vdW-DF2, and RPBE has no dispersion, which can give a molecule a false barrier to landing. The model has only the film's own surface and buries free carbon only where a quantity says so, so it can miss the decomposition that ends a real window. It assumes that by-products never return, so that an uphill cycle can run, that a dose of Si or B limits itself, and that just one layer of a compound film can react in a cycle, and mixes freely. It also assumes that H and a co-reactant's own species don't crowd the precursor's, though in DFT's layers they do. Many windows rest on that, so a note gives rev-vdW-DF2's value with shared crowding where it differs. Each cycle has its own list of steps, whose choice can change a carbon-bearing precursor's growth hundreds of times, and decide whether there is any. A full layer can jam, since a step's products need their whole size in it, which can give a false lack of growth. Growth can be very sensitive to those sizes: making one residue 7% smaller cut one cycle's a hundredfold, and giving fragments that differ only in H their own sizes, in place of one, moved some onsets by over 200 K, in several functionals alike. Growth counts as the film's where it's near its composition, the precursor doesn't go on depositing with its residues, and no one foreign solid stays favoured, with over one atom a nm² of its foreign elements on the face, through all the doses (in unlimited growth, the precursor's) of the last cycle, or of most of the last ones where they swing. One usually is after some dose, so a real film may be impure. Growth doesn't count as self-limited where a longer dose of the precursor, or of a co-reactant with Al or Zn, was found to raise the deposit steeply, to several layers. All four functionals put every checked deposition from a halide, a carbonyl or RuO4 too far uphill, by about half of its enthalpy's mean size, so a lack of growth, or etching, may be false even where they agree. This model missed our pass mark against published processes (70% of each outcome right, and temperatures within 50 K, better than guessing their median and 75% in order). So did an earlier version, whose cases guided its changes. It ran at its own doses, on flat faces, and is fitted to no case, but wasn't built blind to any. Growth counted, self-limited or not, at any temperature that the paper tried, unless one foreign solid stayed favoured. The figures are rev-vdW-DF2's. Its new cases are too few for a pass. Of 6 processes that grew the metal, it grew it in 3, but all of those are just old cases with one more dose. In 6 that grew an oxide or a nitride, it grew no metal, but nothing else either. For 7 precursors, its temperatures of decomposition were a mean 219 K from the published ones (42% of the absolute temperature; +162 K with its sign), or 120 K (23%; +40 K) if their carbon can become graphite, against 85 K for guessing their median. Many of the published ones are only upper bounds, and one is disputed. On the old cases, which are no test of the changes, it grew the metal in 19 of the 24 that did (RPBE in 4, and rev-vdW-DF2 in 2 if every adsorbate crowds every other), and wrongly in 3 of the 11 that didn't. It was off by 78 K (16%; +58 K) in 18 lowest reported temperatures of growth, against 47 K for guessing, and by 267 K (50%; +255 K) in 8 of decomposition, or 126 K (24%; +37 K) with graphite, against 86 K. Temperatures outside 50 to 650 °C count as those ends, and without graphite 9 of the 15 precursors didn't decompose below 650 °C. Most of the processes that grew the metal burn the ligands of Ru, Rh or Ir, and none confirms the model's growth from a chloride, or of a silicide or an aluminide. The model also missed our pass mark on published processes for Co, Cu, Ni, Pt, W and four nitrides, with no silicide or aluminide among them. They were listed beforehand, but the model was then changed after runs on closely related cycles, and a few weren't calculated. In rev-vdW-DF2 it grew the metal in 13 of 15 that did (7 if every adsorbate crowds every other, and 4 in RPBE), though two of those were only a Cu precursor's own decomposition. The count stayed at 13 until more of nitrogen's steps were added, which made it 14, but that came after these results had been seen, so the gain is no test. It grew the metal in just 2 of 12 more that had been set aside as poorer tests. It grew a conducting nitride in 2 of 10 that did, and only from 450 °C. Of 28 that gave an oxide, another nitride or nothing, it wrongly grew the conductor in 11 (4 with that crowding), and nothing in 14. With O₂ or O₃ as the only co-reactant, all 12 processes of Co, Cu, Ni and W really gave oxides, but it gave the metal in 7. It was off by a mean 122 K (23% of the absolute temperature; +89 K with its sign) in 11 lowest reported temperatures of growth, most of all on the nitrides, against 79 K for guessing their median. In 11 temperatures of decomposition, many only bounds and none on Cu or Ni, it was off by 264 K (51%; +264 K), or 135 K (26%; +84 K) with graphite, against 66 K. Those figures count as 650 °C the 2 that didn't grow below that, and the 7 that didn't decompose (1 with graphite)."], "members": [{"member": "CH3OH", "note": "The precursor's carbon has no sink in the model's main runs, so any that stays shuts the face, and limits the growth by assumption. A lack of deposition by the precursor alone, or a window's upper end, is therefore no sign that it's stable. In the other limit, if its carbon can also become graphite with no barrier, which may be too easy, the precursor alone first goes on depositing at 275 °C in rev-vdW-DF2. Only bare C atoms and chains become graphite, so any other fragments can jam the face, and delay that by over 100 K.", "rev-vdW-DF2": 0.0, "r²SCAN+rVV10": 0.0, "optB88-vdW": 0.0, "RPBE": 0.0}, {"member": "H2", "note": "With shared crowding, 0 K. The precursor's own deposition leaves 50 K of rev-vdW-DF2's window if its carbon can also become graphite with no barrier. At 325 °C rev-vdW-DF2 favours solid C after Rh(MeCp)(chd), by 0.66 eV an atom. The model keeps such atoms on top, for another dose to remove, so a real film may be less pure, or that solid. The precursor's carbon has no sink in the model's main runs, so any that stays shuts the face, and limits the growth by assumption. A lack of deposition by the precursor alone, or a window's upper end, is therefore no sign that it's stable. In the other limit, if its carbon can also become graphite with no barrier, which may be too easy, the precursor alone first goes on depositing at 275 °C in rev-vdW-DF2. Only bare C atoms and chains become graphite, so any other fragments can jam the face, and delay that by over 100 K. ", "rev-vdW-DF2": 200.0, "r²SCAN+rVV10": 300.0, "optB88-vdW": 50.0, "RPBE": 0.0}, {"member": "H2O", "note": "With shared crowding, 0 K. The precursor's own deposition leaves 50 K of rev-vdW-DF2's window if its carbon can also become graphite with no barrier. At 325 °C rev-vdW-DF2 favours solid C after Rh(MeCp)(chd), by 0.63 eV an atom. The model keeps such atoms on top, for another dose to remove, so a real film may be less pure, or that solid. The precursor's carbon has no sink in the model's main runs, so any that stays shuts the face, and limits the growth by assumption. A lack of deposition by the precursor alone, or a window's upper end, is therefore no sign that it's stable. In the other limit, if its carbon can also become graphite with no barrier, which may be too easy, the precursor alone first goes on depositing at 275 °C in rev-vdW-DF2. Only bare C atoms and chains become graphite, so any other fragments can jam the face, and delay that by over 100 K. Near or below the simulated amounts of O*, DFT's layers rebuild the face or react, so their saturation is unsure, and a real face may go on reacting.", "rev-vdW-DF2": 200.0, "r²SCAN+rVV10": 150.0, "optB88-vdW": 200.0, "RPBE": 0.0}, {"member": "HCOOH", "note": "With shared crowding, 0 K. The precursor's own deposition leaves 0 K of rev-vdW-DF2's window if its carbon can also become graphite with no barrier. At 400 °C rev-vdW-DF2 favours solid C after Rh(MeCp)(chd), by 0.66 eV an atom. The model keeps such atoms on top, for another dose to remove, so a real film may be less pure, or that solid. The precursor's carbon has no sink in the model's main runs, so any that stays shuts the face, and limits the growth by assumption. A lack of deposition by the precursor alone, or a window's upper end, is therefore no sign that it's stable. In the other limit, if its carbon can also become graphite with no barrier, which may be too easy, the precursor alone first goes on depositing at 275 °C in rev-vdW-DF2. Only bare C atoms and chains become graphite, so any other fragments can jam the face, and delay that by over 100 K. At 350 to 375 °C in optB88-vdW the cycles don't settle, but swing, and their mean is given. Such swings need the model's uniform layer, and may not be real.", "rev-vdW-DF2": 25.0, "r²SCAN+rVV10": 0.0, "optB88-vdW": 50.0, "RPBE": 0.0}, {"member": "N2H4", "note": "With shared crowding, 0 K. The precursor's own deposition leaves 0 K of rev-vdW-DF2's window if its carbon can also become graphite with no barrier. At 400 °C, in most or all of the last cycles, rev-vdW-DF2 favours solid C after Rh(MeCp)(chd), by 0.65 eV an atom. The model keeps such atoms on top, for another dose to remove, so a real film may be less pure, or that solid. The precursor's carbon has no sink in the model's main runs, so any that stays shuts the face, and limits the growth by assumption. A lack of deposition by the precursor alone, or a window's upper end, is therefore no sign that it's stable. In the other limit, if its carbon can also become graphite with no barrier, which may be too easy, the precursor alone first goes on depositing at 275 °C in rev-vdW-DF2. Only bare C atoms and chains become graphite, so any other fragments can jam the face, and delay that by over 100 K. At 375 to 400 °C in rev-vdW-DF2; 400 to 425 °C in optB88-vdW the cycles don't settle, but swing, and their mean is given. Such swings need the model's uniform layer, and may not be real.", "rev-vdW-DF2": 50.0, "r²SCAN+rVV10": 0.0, "optB88-vdW": 0.0, "RPBE": 0.0}, {"member": "NH3", "note": "The precursor's carbon has no sink in the model's main runs, so any that stays shuts the face, and limits the growth by assumption. A lack of deposition by the precursor alone, or a window's upper end, is therefore no sign that it's stable. In the other limit, if its carbon can also become graphite with no barrier, which may be too easy, the precursor alone first goes on depositing at 275 °C in rev-vdW-DF2. Only bare C atoms and chains become graphite, so any other fragments can jam the face, and delay that by over 100 K. Near or below the simulated amounts of N*, DFT's layers rebuild the face or react, so their saturation is unsure, and a real face may go on reacting.", "rev-vdW-DF2": 0.0, "r²SCAN+rVV10": 0.0, "optB88-vdW": 0.0, "RPBE": 0.0}, {"member": "O2", "note": "With shared crowding, 75 K. The precursor's own deposition leaves 100 K of rev-vdW-DF2's window if its carbon can also become graphite with no barrier. At 300 °C rev-vdW-DF2 favours solid C after Rh(MeCp)(chd), by 0.67 eV an atom; and RhO2 after O2, by 0.44 eV an atom. The model keeps such atoms on top, for another dose to remove, so a real film may be less pure, or that solid. The precursor's carbon has no sink in the model's main runs, so any that stays shuts the face, and limits the growth by assumption. A lack of deposition by the precursor alone, or a window's upper end, is therefore no sign that it's stable. In the other limit, if its carbon can also become graphite with no barrier, which may be too easy, the precursor alone first goes on depositing at 275 °C in rev-vdW-DF2. Only bare C atoms and chains become graphite, so any other fragments can jam the face, and delay that by over 100 K. RhO2 leaves as fast as its vapour pressure in the model allows at 350 to 425 °C in RPBE. That rate is an upper bound, and the pressure can be several powers of ten off, so any etching, onset or end of growth there is unsure. At 225 °C in r²SCAN+rVV10 the cycles don't settle, but swing, and their mean is given. Such swings need the model's uniform layer, and may not be real. Up to 400 °C the film is etched as RhO2 in only some functionals (375 to 400 °C in RPBE), so that may be their error. At 375 °C that gas's vapour pressure is about 1e-17 Pa in rev-vdW-DF2, 1e-23 Pa in r²SCAN+rVV10, 1e-18 Pa in optB88-vdW and 1e-5 Pa in RPBE. Near or below the simulated amounts of O*, DFT's layers rebuild the face or react, so their saturation is unsure, and a real face may go on reacting.", "rev-vdW-DF2": 225.0, "r²SCAN+rVV10": 200.0, "optB88-vdW": 225.0, "RPBE": 0.0}, {"member": "O2 and then H2", "note": "With shared crowding, 225 K. The precursor's own deposition leaves 150 K of rev-vdW-DF2's window if its carbon can also become graphite with no barrier. At 275 °C rev-vdW-DF2 favours solid C after Rh(MeCp)(chd), by 0.66 eV an atom; and RhO2 after O2, by 0.46 eV an atom. The model keeps such atoms on top, for another dose to remove, so a real film may be less pure, or that solid. The precursor's carbon has no sink in the model's main runs, so any that stays shuts the face, and limits the growth by assumption. A lack of deposition by the precursor alone, or a window's upper end, is therefore no sign that it's stable. In the other limit, if its carbon can also become graphite with no barrier, which may be too easy, the precursor alone first goes on depositing at 275 °C in rev-vdW-DF2. Only bare C atoms and chains become graphite, so any other fragments can jam the face, and delay that by over 100 K. RhO2 leaves as fast as its vapour pressure in the model allows at 350 to 425 °C in RPBE. That rate is an upper bound, and the pressure can be several powers of ten off, so any etching, onset or end of growth there is unsure. At 200 °C in optB88-vdW the cycles don't settle, but swing, and their mean is given. Such swings need the model's uniform layer, and may not be real. Up to 400 °C the film is etched as RhO2 in only some functionals (375 to 400 °C in RPBE), so that may be their error. At 375 °C that gas's vapour pressure is about 1e-17 Pa in rev-vdW-DF2, 1e-23 Pa in r²SCAN+rVV10, 1e-18 Pa in optB88-vdW and 1e-5 Pa in RPBE. Near or below the simulated amounts of O*, DFT's layers rebuild the face or react, so their saturation is unsure, and a real face may go on reacting.", "rev-vdW-DF2": 275.0, "r²SCAN+rVV10": 300.0, "optB88-vdW": 275.0, "RPBE": 0.0}, {"member": "O3", "note": "With shared crowding, 75 K. The precursor's own deposition leaves 100 K of rev-vdW-DF2's window if its carbon can also become graphite with no barrier. At 300 °C rev-vdW-DF2 favours solid C after Rh(MeCp)(chd), by 0.67 eV an atom; and RhO2 after O3, by 0.44 eV an atom. The model keeps such atoms on top, for another dose to remove, so a real film may be less pure, or that solid. The precursor's carbon has no sink in the model's main runs, so any that stays shuts the face, and limits the growth by assumption. A lack of deposition by the precursor alone, or a window's upper end, is therefore no sign that it's stable. In the other limit, if its carbon can also become graphite with no barrier, which may be too easy, the precursor alone first goes on depositing at 275 °C in rev-vdW-DF2. Only bare C atoms and chains become graphite, so any other fragments can jam the face, and delay that by over 100 K. RhO2 leaves as fast as its vapour pressure in the model allows at 350 to 450 °C in RPBE. That rate is an upper bound, and the pressure can be several powers of ten off, so any etching, onset or end of growth there is unsure. At 225 °C in r²SCAN+rVV10 the cycles don't settle, but swing, and their mean is given. Such swings need the model's uniform layer, and may not be real. Up to 400 °C the film is etched as RhO2 in only some functionals (375 to 400 °C in RPBE), so that may be their error. At 375 °C that gas's vapour pressure is about 1e-17 Pa in rev-vdW-DF2, 1e-23 Pa in r²SCAN+rVV10, 1e-18 Pa in optB88-vdW and 1e-5 Pa in RPBE. Near or below the simulated amounts of O*, DFT's layers rebuild the face or react, so their saturation is unsure, and a real face may go on reacting.", "rev-vdW-DF2": 225.0, "r²SCAN+rVV10": 200.0, "optB88-vdW": 225.0, "RPBE": 0.0}, {"member": "O3 and then H2", "note": "With shared crowding, 225 K. The precursor's own deposition leaves 150 K of rev-vdW-DF2's window if its carbon can also become graphite with no barrier. At 275 °C rev-vdW-DF2 favours solid C after Rh(MeCp)(chd), by 0.66 eV an atom; and RhO2 after O3, by 0.46 eV an atom. The model keeps such atoms on top, for another dose to remove, so a real film may be less pure, or that solid. The precursor's carbon has no sink in the model's main runs, so any that stays shuts the face, and limits the growth by assumption. A lack of deposition by the precursor alone, or a window's upper end, is therefore no sign that it's stable. In the other limit, if its carbon can also become graphite with no barrier, which may be too easy, the precursor alone first goes on depositing at 275 °C in rev-vdW-DF2. Only bare C atoms and chains become graphite, so any other fragments can jam the face, and delay that by over 100 K. RhO2 leaves as fast as its vapour pressure in the model allows at 350 to 450 °C in RPBE. That rate is an upper bound, and the pressure can be several powers of ten off, so any etching, onset or end of growth there is unsure. At 200 °C in optB88-vdW the cycles don't settle, but swing, and their mean is given. Such swings need the model's uniform layer, and may not be real. Up to 400 °C the film is etched as RhO2 in only some functionals (375 to 400 °C in RPBE), so that may be their error. At 375 °C that gas's vapour pressure is about 1e-17 Pa in rev-vdW-DF2, 1e-23 Pa in r²SCAN+rVV10, 1e-18 Pa in optB88-vdW and 1e-5 Pa in RPBE. Near or below the simulated amounts of O*, DFT's layers rebuild the face or react, so their saturation is unsure, and a real face may go on reacting.", "rev-vdW-DF2": 275.0, "r²SCAN+rVV10": 300.0, "optB88-vdW": 275.0, "RPBE": 0.0}], "agreement": {"margin": 25.0, "all methods but RPBE": {"on_each_member's_sign": {"agree": 6, "disagree": 0, "too_close_to_tell": 4}, "on_each_pair's_order": {"agree": 29, "disagree": 3, "too_close_to_tell": 13}}, "all methods": {"on_each_member's_sign": {"agree": 0, "disagree": 0, "too_close_to_tell": 10}, "on_each_pair's_order": {"agree": 0, "disagree": 3, "too_close_to_tell": 42}}, "r²SCAN+rVV10 against rev-vdW-DF2": {"on_each_member's_sign": {"agree": 6, "disagree": 0, "too_close_to_tell": 4}, "on_each_pair's_order": {"agree": 30, "disagree": 0, "too_close_to_tell": 15}, "mean_difference": -2.5, "mean_absolute_difference_as_percent_of_the_mean_size": 22.0, "mean_absolute_difference_in_changes_between_members_as_percent_of_their_mean_size": 37.6}, "optB88-vdW against rev-vdW-DF2": {"on_each_member's_sign": {"agree": 6, "disagree": 0, "too_close_to_tell": 4}, "on_each_pair's_order": {"agree": 31, "disagree": 0, "too_close_to_tell": 14}, "mean_difference": -17.5, "mean_absolute_difference_as_percent_of_the_mean_size": 15.3, "mean_absolute_difference_in_changes_between_members_as_percent_of_their_mean_size": 32.5}, "RPBE against rev-vdW-DF2": {"on_each_member's_sign": {"agree": 0, "disagree": 0, "too_close_to_tell": 10}, "on_each_pair's_order": {"agree": 0, "disagree": 0, "too_close_to_tell": 45}, "mean_difference": -148.0, "mean_absolute_difference_as_percent_of_the_mean_size": 100.0, "mean_absolute_difference_in_changes_between_members_as_percent_of_their_mean_size": 100.0}}}]}